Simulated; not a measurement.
{"step": "cyclo[CH(SiI3)CHCHCHCH]* → cyclo[CH(SiI2)CHCHCHCH]* + I*", "face": "CsCl-type RuSi(110)", "method": "r²SCAN+rVV10 single points in two plane-wave PAW programs, our DFT code and VASP 6.6.1 (at 600 eV, mostly on its GW or hard potentials, with real-space projectors and from a rough start in RPBE), on a saddle and the minima on its two sides, as rev-vdW-DF2 made them from a learned potential's path. They share the slab of 64 atoms, the k-mesh and the smearing. Both values are without spin, so that they can be compared. rev-vdW-DF2 found no moment at the saddle, though r²SCAN may have a lower, magnetic state. The minima needn't be the lowest states of the reactants and products, and a star marks what is adsorbed. This tests the programs, and says nothing of the functional's own error.", "bonded": {"before": "I to 1 Ru (×2); C to 1 Ru (×4)", "top": "I to 1 Ru (×2); C to 1 Ru (×4)", "after": "I to 2 Ru; I to 1 Ru; C to 1 Ru (×4)"}, "top_above_the_minimum_before_it_eV": {"our DFT code": 0.084, "VASP": 0.084, "difference": "0.000 eV, of values near zero"}, "top_above_the_minimum_after_it_eV": {"our DFT code": 0.255, "VASP": 0.252, "difference": "0.003 eV, 1.2% of their mean size"}, "run_times": ["r²SCAN+rVV10 single point on a slab in our DFT code, with a search for lower electronic states, 3 runs (78 atoms): 83 to 108 s each on 16 vCPUs (AMD EPYC)."]}